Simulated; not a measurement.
{"title": "Ordered monolayers of R–COOH (R = phenyl) on bare β-Ga₂O₃(010), rebuilt into ridges", "method": "Plane-wave PAW DFT in VASP 6.6.1, at 0 K with no vibrations. rev-vdW-DF2 relaxed the structures, and r²SCAN+rVV10, optB88-vdW and BEEF-vdW are single points on those. The three vdW-DFs use VASP's recommended PAW datasets at 500 eV, and r²SCAN+rVV10 harder ones at 600 eV. The single points have real-space projectors, a dipole correction and on a metal a finer mesh of k-points than the relaxations. Smearing is Gaussian, of 0.15 eV on a metal and otherwise 0.03, and energies are extrapolated to none. At each density, rigid molecules with extended chains were packed from random starts, the learned potential PET-MAD-S with D3 relaxed and varied the best of those, and DFT relaxed the lowest few. The free molecule is the lowest of up to four conformers, with its chain extended. A second search on the potential began from the lowest arrangements of the heads and their protons that it had found with ethyl tails.", "known_errors": "This kind of calculation missed our marks against measured monolayers, each of which was compared at its measured density, or else at the one with the lowest energy per molecule. For 33 layers the change of work function was off by 0.5 to 0.6 eV (69 to 87%, by the functional), mostly too negative, which is about as poor as guessing one value. Only 8 of those were measured from a clean face, and there rev-vdW-DF2 was off by 0.4 eV (56%). The tilts of 22 were off by 23° (109%), mostly too large. The thicknesses of 13 were off by 18%, and the densities of 18 by 19%, both mostly too small. The energies are unchecked. A second, harder search of 55 random layers found a packing over 0.1 eV lower for 3 of them, by up to 0.3 eV (16%). It moved their changes of work function, which depend strongly on the packing, by about 0.14 eV (12%) on average, and by up to 1.6 eV. Finer k-points moved 16 layers' energies by at most 0.02 eV (0.3% on average). The layer is a perfect crystal with at most three molecules in its cell, on a perfect face. So small a cell can space the heads unevenly, which overstates a layer's crowding. A real layer has disordered chains, domains and pinholes, and may rebuild the face, as thiolates do on Cu, Ag and Au by binding adatoms. The search started from the stated form of the head, with acidic protons free to move, so another form may be lower. No barrier to forming the layer, or to its falling apart, was calculated. The energies leave out the entropy that a gas loses on binding, and any solvent, so they don't by themselves say which density forms. ", "face": {"name": "bare β-Ga₂O₃(010), rebuilt into ridges", "made": "The slab was cut from the bulk crystal, with 6 planes, of which the lowest 2 are held. Its back is bare and relaxed. A wide search with a learned potential then found this form, in which a quarter of the top plane's Ga, each with two O, have moved on top of the rest, in rows, so that no Ga on that side has only three O. In rev-vdW-DF2, in our DFT code and a larger cell, it's 0.9 eV per nm² lower than the relaxed cut. It keeps the lattice constants of r²SCAN+rVV10, and was relaxed again in each layer's own cell.", "caveat": "A layer may bind the face as it was cut so much more strongly as to undo this form, which the search didn't try."}, "molecule": {"formula": "C₇H₆O₂", "smiles": "OC(=O)c1ccccc1", "R": "phenyl"}, "equation": "R–COOH → RCOO* + H*", "notation": "* marks what is on the face, and a negative energy is downhill from the clean face and the gas. The H* is on one of the face's anions. A tilt is from the face's normal, and the thickness runs from the clean face's highest atom to each molecule's highest, both other than H, and is averaged over the cell's molecules. The change of work function is that of the vacuum level over the face, against that under the slab. It leaves out band bending.", "layers": [{"molecules_per_nm²": 4.37, "area_per_molecule_Å²": 22.9, "molecules_in_the_cell": 3, "k_points": "2×3", "energy_of_the_equation_per_molecule_eV": {"rev-vdW-DF2": -2.18, "r²SCAN+rVV10": -2.54, "optB88-vdW": -2.46, "BEEF-vdW": -1.69}, "energy_per_area_in_rev-vdW-DF2_eV_per_nm²": -9.5, "change_of_work_function_eV": {"rev-vdW-DF2": -2.67, "r²SCAN+rVV10": -2.73, "optB88-vdW": -2.68, "BEEF-vdW": -2.63}, "tilt_of_each_tail_degrees": [26, 36, 28], "thickness_Å": 4.5, "each_molecule's_bonds_to_the_face_Å": ["O–Ga 1.95, O–Ga 2.09", "O–Ga 1.98, O–Ga 2.12", "O–Ga 1.95, O–Ga 2.17"], "packings_relaxed_with_the_potential": 480, "DFT's_other_packings_above_it_eV_per_molecule": [0.09, 0.14]}, {"molecules_per_nm²": 2.91, "area_per_molecule_Å²": 34.4, "molecules_in_the_cell": 2, "k_points": "2×3", "energy_of_the_equation_per_molecule_eV": {"rev-vdW-DF2": -2.38, "r²SCAN+rVV10": -2.8, "optB88-vdW": -2.66, "BEEF-vdW": -1.97}, "energy_per_area_in_rev-vdW-DF2_eV_per_nm²": -6.9, "change_of_work_function_eV": {"rev-vdW-DF2": -2.55, "r²SCAN+rVV10": -2.63, "optB88-vdW": -2.56, "BEEF-vdW": -2.53}, "tilt_of_each_tail_degrees": [48, 45], "thickness_Å": 3.3, "each_molecule's_bonds_to_the_face_Å": ["O–Ga 1.99, O–Ga 2.07", "O–Ga 1.97, O–Ga 2.09"], "packings_relaxed_with_the_potential": 479, "DFT's_other_packings_above_it_eV_per_molecule": [0.05, 0.09]}, {"molecules_per_nm²": 1.46, "area_per_molecule_Å²": 68.7, "molecules_in_the_cell": 1, "k_points": "2×3", "energy_of_the_equation_per_molecule_eV": {"rev-vdW-DF2": -2.75, "r²SCAN+rVV10": -3.22, "optB88-vdW": -3.01, "BEEF-vdW": -2.24}, "energy_per_area_in_rev-vdW-DF2_eV_per_nm²": -4.0, "change_of_work_function_eV": {"rev-vdW-DF2": -1.45, "r²SCAN+rVV10": -1.49, "optB88-vdW": -1.46, "BEEF-vdW": -1.44}, "tilt_of_each_tail_degrees": [50], "thickness_Å": 2.3, "each_molecule's_bonds_to_the_face_Å": ["O–Ga 2.00, O–Ga 2.00"], "packings_relaxed_with_the_potential": 235, "DFT's_other_packings_above_it_eV_per_molecule": [0.17, 0.2], "notes_on_the_results": {"doubts": ["One of the face's Ga has moved by 1.0 Å under the layer, and the values include that change of the face."]}}], "between_the_densities": {"molecules_per_nm²_with_the_lowest_energy_per_molecule": {"rev-vdW-DF2": 1.46, "r²SCAN+rVV10": 1.46, "optB88-vdW": 1.46, "BEEF-vdW": 1.46}, "one_density_is_within_0.05_eV_of_the_lowest_in_every_method": true, "energy_of_each_added_molecule_eV": {"from 1.46 to 2.91 per nm²": {"rev-vdW-DF2": -2.0, "r²SCAN+rVV10": -2.4, "optB88-vdW": -2.3, "BEEF-vdW": -1.7}, "from 2.91 to 4.37 per nm²": {"rev-vdW-DF2": -1.8, "r²SCAN+rVV10": -2.0, "optB88-vdW": -2.1, "BEEF-vdW": -1.1}}, "note": "An added molecule's energy is a small difference between two layers, which magnifies their errors several times."}, "structure_of_one_layer": {"molecules_per_nm²": 4.37, "cell_Å": [[2.884, 11.854, 0.0], [-5.797, 0.0, 0.0], [0.0, 0.0, 36.0]], "atoms_Å": ["Ga -2.88 7.38 1.37 held", "Ga -0.05 4.48 1.37 held", "Ga 1.46 10.06 1.40 held", "Ga -4.38 1.80 1.40 held", "O -1.26 7.88 1.00 held", "O -1.66 3.98 1.00 held", "O 1.37 8.22 1.04 held", "O -4.30 3.64 1.04 held", "O -4.34 0.07 1.01 held", "O 1.42 11.79 1.01 held", "Ga -1.46 0.98 2.49 held", "Ga -1.47 10.88 2.49 held", "Ga -2.79 4.06 2.47 held", "Ga -0.13 7.80 2.47 held", "O 0.07 2.01 2.72 held", "O -2.99 9.85 2.72 held", "O -2.98 2.07 2.68 held", "O 0.05 9.79 2.68 held", "O 0.10 5.85 2.57 held", "O -3.03 6.01 2.57 held", "Ga -2.94 6.93 4.21", "Ga -0.00 4.93 4.23", "Ga 1.54 9.97 4.22", "Ga -4.50 1.90 4.29", "O -1.31 7.77 4.11", "O -1.63 4.10 4.10", "O 1.28 7.96 4.14", "O -4.24 3.90 4.17", "O -1.45 11.83 4.13", "O -1.49 0.04 4.16", "Ga -1.53 1.05 5.75", "Ga -1.46 10.80 5.68", "Ga -2.78 4.03 5.65", "Ga -0.15 7.80 5.65", "O 0.06 1.99 5.79", "O -3.08 2.10 5.68", "O 0.12 9.76 5.66", "O 0.06 5.91 5.80", "O -2.97 5.96 5.78", "Ga -2.81 7.00 7.31", "Ga -0.04 4.94 7.41", "Ga 1.51 9.96 7.11", "Ga -4.61 1.85 7.36", "O -1.26 7.98 7.24", "O -1.63 4.01 7.20", "O -1.48 11.78 7.22", "Ga -2.77 3.67 8.75", "Ga -3.01 -0.08 8.55", "Ga -1.25 5.90 10.27", "Ga -0.02 8.12 8.82", "O -4.35 3.81 7.46", "O 0.07 6.11 8.85", "O -2.93 5.86 8.84", "O 1.44 8.03 7.36", "O -3.02 9.81 5.70", "O -1.51 -0.03 7.25", "O -3.06 1.83 8.55", "O -1.25 3.96 9.94", "O 0.48 9.97 8.75", "O -1.48 7.88 10.11", "O -3.87 3.87 10.51", "C -3.47 4.48 11.56", "O -2.62 5.45 11.59", "C -3.99 4.06 12.88", "C -3.21 4.30 14.02", "C -3.64 3.85 15.27", "C -4.87 3.20 15.39", "C -5.67 3.00 14.26", "C -5.23 3.42 13.00", "H -2.26 4.82 13.91", "H -3.02 4.02 16.15", "H -5.22 2.86 16.37", "H -6.64 2.50 14.35", "H -5.85 3.26 12.12", "O -5.70 1.55 9.15", "C -5.38 0.67 10.03", "O -4.36 -0.13 9.98", "C -6.24 0.50 11.24", "C -5.80 -0.29 12.31", "C -6.59 -0.44 13.45", "C -7.84 0.17 13.52", "C -8.30 0.94 12.45", "C -7.50 1.12 11.33", "H -4.82 -0.79 12.24", "H -6.23 -1.05 14.28", "H -8.47 0.04 14.41", "H -9.28 1.41 12.49", "H -7.85 1.73 10.50", "O 0.03 6.33 11.68", "C 0.91 7.28 11.62", "O 1.24 7.92 10.57", "C 1.56 7.59 12.93", "C 2.81 8.21 13.00", "C 3.42 8.42 14.24", "C 2.77 8.03 15.42", "C 1.51 7.43 15.35", "C 0.92 7.18 14.12", "H 3.32 8.52 12.09", "H 4.41 8.88 14.28", "H 3.25 8.20 16.38", "H 1.01 7.12 16.27", "H -0.04 6.67 14.05", "H -3.85 5.99 9.20", "H -0.46 3.39 9.77", "H -2.39 8.23 9.97"]}, "run_times": ["rev-vdW-DF2 relaxation of a molecule in VASP, with the learned potential PET-MAD-S choosing the steps (15 atoms): 346 s on 32 vCPUs (AMD EPYC).", "single points of a molecule in VASP, in rev-vdW-DF2, optB88-vdW, BEEF-vdW (15 atoms): 244 s on 32 vCPUs (AMD EPYC).", "single points of a molecule in VASP, in r²SCAN+rVV10 (15 atoms): 182 s on 32 vCPUs (AMD EPYC).", "search over packings with the learned potential PET-MAD-S and D3, 36 runs (82 to 105 atoms): 471 to 2,169 s each on 32 vCPUs (AMD EPYC, Intel Xeon).", "rev-vdW-DF2 relaxation in VASP, with the learned potential PET-MAD-S choosing the steps, 13 runs (60 to 105 atoms): 385 to 1,130 s each on 32 vCPUs (AMD EPYC, Intel Xeon).", "single points in VASP, in rev-vdW-DF2, optB88-vdW, BEEF-vdW, 4 runs (60 to 105 atoms): 728 to 1,143 s each on 32 vCPUs (AMD EPYC, Intel Xeon).", "single points in VASP, in r²SCAN+rVV10, 4 runs (60 to 105 atoms): 2,236 to 4,826 s each on 32 vCPUs (AMD EPYC, Intel Xeon).", "single points in VASP, in rev-vdW-DF2, with spin, 3 runs (75 to 105 atoms): 585 to 696 s each on 32 vCPUs (AMD EPYC, Intel Xeon).", "search over packings with the learned potential PET-MAD-S and D3, 18 runs (71 to 75 atoms): 241 to 508 s each on 16 vCPUs (AMD EPYC, Intel Xeon)."]}